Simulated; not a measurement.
{"formula": "Fr2LiYI6", "space_group": "Fm-3m", "property": "band gap", "method": {"name": "HSE06, without phonons or spin–orbit coupling, but for the values that name the coupling", "program": "dft", "known_error": "In our tests on 150 semiconductors to which it gave 1 to 4 eV, HSE06 missed the measured gap by 0.3 eV on average, and was up to about 1 eV too narrow in ionic ones."}, "notes": ["The change that spin–orbit coupling makes to the gap is from HSE06 made self-consistent with it.", "In our tests on 16 gaps under 4 eV, HSE06 with the coupling was 0.2 eV narrower than measured on average, and it can be 1 eV narrower in an ionic crystal.", "The remaining notes are on the crystal's structure and ground state.", "Nearly all the compounds of Fr from which the hull is built are copies of like elements' compounds, so a missing competing phase is likelier than usual."], "structure": {"cell": {"a": 11.903}, "sites": [["Fr", "8c", 0.25, 0.25, 0.25], ["Li", "4a", 0, 0, 0], ["Y", "4b", 0.5, 0.5, 0.5], ["I", "24e", 0.2479, 0, 0]], "relaxed_in": "r²SCAN+rVV10", "starting_structure": "a guess, made by putting other elements into another crystal's structure, with its cell estimated from like compounds, by learned potentials and a fit to DFT's volumes"}, "values": {"band_gap_eV": 4.0, "gap_type": "direct", "valence_top_at": "Γ", "conduction_bottom_at": "Γ", "least_direct_gap_eV": 4.0, "band_gap_with_spin_orbit_eV": 3.77, "least_direct_gap_with_spin_orbit_eV": 3.77}, "ground_state": {"method": "r²SCAN+rVV10", "program": "dft", "energy_above_hull_meV_per_atom": 0, "band_gap_eV": 3.4, "band_gap_with_spin_orbit_eV": 3.18, "magnetic_order": "none"}, "run_times": {"this_property": ["HSE06 single point with band energies (10 atoms, 16 k-points, bands at 2 k-points): 26 s on 32 vCPUs (Intel Xeon).", "HSE06 single point (10 atoms, 2×2×2 k-mesh): 16 s on 16 vCPUs (Intel Xeon).", "HSE06+SOC single point (10 atoms, 2×2×2 k-mesh): 2.2 min on 32 vCPUs (Intel Xeon).", "Together these used 87 vCPU-minutes."]}}